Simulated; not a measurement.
{"material": "I-42m Ag₂BaGeS₄(001) on P4/nmm BaZrN₂(001)", "family": "junctions of semiconductors and insulators", "design": {"substrate": "BaZrN2", "film": "Ag2BaGeS4", "fit": 1}, "method": "One abrupt interface between two stoichiometric slabs in vacuum, at 0 K, with the film strained to the substrate. Indices are on the axes of each space group's standard setting. Each crystal was relaxed beforehand in r²SCAN+rVV10 in VASP. The learned potential PET-MAD ranked its faces and endings, and with D3 chose the arrangement, and but for magnetic metals and some other magnets set the film's thinning and inner displacements and each slab's far face, which DFT holds as they are. r²SCAN+rVV10 in our DFT code (PAW, 480 eV, dipole correction) relaxed up to 6 Å on each side of the interface, and the same atoms of each slab alone, for up to three pairs of endings. The values are those of the pair with the highest work of separation less the cost of its two cuts, which is the potential's less what the bare slabs gain in DFT. Band edges are those of the unstrained bulk crystals in HSE06, plus any spin–orbit shift from r²SCAN in VASP, lined up by the atoms' potentials in each slab's middle, and followed to the interface along any field there.", "check_against_measurements": {"summary": "The valence offsets were compared with published measurements on 103 pairs, whatever face was measured, and the conduction offsets on 40, many of them derived from measured gaps. They were 0.91 and 0.93 eV off (root mean square). Half of the valence offsets were within 0.38 eV, but 19 missed by over 1 eV, and the worst by 3.9 eV. Sorted afterwards, those with a face that is said to be made neutral by a partly filled plane, or with a warning of a field, did no better than predicting no change, and those with a gap of over 6 eV were about 1.2 eV off. The work and the dipole are unchecked. About a fifth of the library was added after this comparison: most of its magnets, ordered alloys and semimetals, every crystal of over 24 atoms, and those with Pr, Nd or a noble gas.", "properties": {"valence offset": {"bar": "missed, with a mean error in a change of 0.92 eV, against a bar of 0.35 and 1.76 for predicting no change", "least_change_taken_as_resolved": "0.95 eV"}, "conduction offset": {"bar": "missed, with a mean error in a change of 0.70 eV, against a bar of 0.35 and 1.42 for predicting no change", "least_change_taken_as_resolved": "0.95 eV"}}}, "known_limit": "Our DFT code often warns that a k-mesh, which is shifted off Γ, lacks the crystal's symmetry. For 107 bulk crystals with that warning, the HSE06 gaps were within 0.1 eV of VASP's. Its effect on the slabs is untested.", "warnings": ["Nothing tests how far the two crystals would react in time, or whether this interface could be grown. Other faces, endings or oxygen contents can give very different values."], "caution": "Some of these results are doubtful; see the notes after them.", "substrate": {"formula": "BaZrN2", "space_group": "P4/nmm", "lattice_lengths_A": [4.163, 4.163, 8.362], "face": "(001)", "cells_in_the_ending": 1, "outer_planes_before_relaxing": "BaN, Zr at 2.2 Å, N₂ at 2.9 Å", "on_the_relaxed_bare_face": "each element's outermost atom lies at a depth of 0.0 Å for Ba, 0.3 Å for N and 2.2 Å for Zr", "hse06_gap_eV": 1.98, "r2scan_rvv10_gap_without_spin_orbit_coupling_eV": 1.43, "spin_orbit_coupling_included": true, "bare_ionisation_energy_eV": 2.72, "bare_electron_affinity_eV": 0.74}, "film": {"formula": "Ag2BaGeS4", "space_group": "I-42m", "lattice_lengths_A": [6.813, 6.813, 8.001], "face": "(001)", "cells_in_the_ending": 1, "outer_planes_before_relaxing": "Ag, S₂ at 0.7 Å, BaGe at 2.0 Å (the cut goes through a plane of Ag₂, and leaves it partly filled, with Ag)", "on_the_relaxed_bare_face": "each element's outermost atom lies at a depth of 0.0 Å for S, 0.0 Å for Ag, 1.2 Å for Ge and 1.6 Å for Ba", "note": "The lattice lengths are the unstrained crystal's, and the bare levels the strained film's.", "hse06_gap_eV": 1.63, "r2scan_rvv10_gap_without_spin_orbit_coupling_eV": 0.98, "spin_orbit_coupling_included": true, "bare_ionisation_energy_eV": 5.53, "bare_electron_affinity_eV": 3.9}, "fit": "2 cells of Ag₂BaGeS₄(001) on 5 of BaZrN₂(001), with [1-10] along [120], in 86.6 Å² and 216 atoms; the film is strained by −3.4% and −3.4% in the plane and +5.5% along its normal", "values": {"valence_offset_eV": -1.58, "conduction_offset_eV": -1.94, "work_of_separation_J_per_m2": 0.6, "shortest_distance_across_A": 2.09, "interface_dipole_eV": 1.22, "alignment": "staggered (type II), with the lower conduction edge in Ag₂BaGeS₄ and the higher valence edge in BaZrN₂"}, "standard_errors": {"valence_offset_eV": 0.2, "conduction_offset_eV": 0.2, "interface_dipole_eV": 0.2}, "definitions": {"valence_offset_eV": "The film's valence edge less the substrate's.", "conduction_offset_eV": "The film's conduction edge less the substrate's.", "work_of_separation_J_per_m2": "The energy to part the interface into two relaxed slabs, with the film still strained.", "shortest_distance_across_A": "The shortest distance between an atom of the substrate and one of the film.", "interface_dipole_eV": "How far joining raises the film's levels against the substrate's, from where a common vacuum level puts them.", "standard_errors": "Rough allowances for tied endings, a field in a slab, charge in r²SCAN's bands or a semimetal's gap on the k-mesh. They aren't statistical, and leave out the method's own error."}, "search": ["the learned potential PET-MAD, with D3's dispersion, relaxed 32 placings, and has a work of separation of 0.78 J/m² for this one", "BaZrN₂ ends, before relaxing and in one cell of its face, in BaN, Zr at 2.2 Å, N₂ at 2.9 Å", "Ag₂BaGeS₄ ends, before relaxing and in one cell of its face, in Ag, S₂ at 0.7 Å, BaGe at 2.0 Å (the cut goes through a plane of Ag₂, and leaves it partly filled, with Ag)"], "other_endings": [], "bonding": "shortest distance across 2.09 Å (Ag–N, the film's atom first); contacts within 1.17 times their covalent radii and 0.7 Å of both atoms' shortest: Ag–N 1.2 per nm² at 2.09 Å, S–Ba 4.6 per nm² at 3.39–3.55 Å, Ag–Ba 1.2 per nm² at 3.41 Å", "structure": {"cell_A": [[4.163, 8.325, 0.0], [-8.325, 4.163, 0.0], [0.0, 0.0, 64.0]], "symbols": "Ba N Zr N N Zr N Ba Ba N Zr N N Zr N Ba Ba N Zr N N Zr N Ba Ba N Zr N N Zr N Ba Ba N Zr N N Zr N Ba Ba N Zr N N Zr N Ba Ba N Zr N N Zr N Ba Ba N Zr N N Zr N Ba Ba N Zr N N Zr N Ba Ba N Zr N N Zr N Ba Ba N Zr N N Zr N Ba Ba N Zr N N Zr N Ba Ba N Zr N N Zr N Ba Ba N Zr N N Zr N Ba Ba N Zr N N Zr N Ba Ag S S Ba Ge S S Ag Ag S S Ba Ge S S Ag Ag S S Ba Ge S S Ag Ag S S Ba Ge S S Ag Ag S S Ba Ge S S Ag Ag S S Ba Ge S S Ag Ag S S Ba Ge S S Ag Ag S S Ba Ge S S Ag Ag S S Ba Ge S S Ag Ag S S Ba Ge S S Ag Ag S S Ba Ge S S Ag Ag S S Ba Ge S S Ag", "substrate_atoms": 120, "positions_from_the_learned_potential_A": [[-4.16, 6.24, 7.1], [-2.09, 4.16, 7.44], [-2.08, 4.16, 9.42], [-4.16, 4.16, 10.15], [-2.08, 6.24, 10.16], [-4.16, 6.24, 10.88], [-4.16, 6.24, 12.87], [-2.08, 4.16, 13.05], [-4.16, 6.24, 15.59], [-2.08, 4.16, 15.78], [-2.08, 4.16, 17.77], [-4.16, 4.16, 18.5], [-2.08, 6.24, 18.5], [-4.16, 6.24, 19.24], [-4.16, 6.24, 21.23], [-2.08, 4.16, 21.41], [-4.16, 6.24, 23.96], [-2.08, 4.16, 24.14], [-2.08, 4.17, 26.13], [-4.16, 4.19, 26.83], [-2.1, 6.25, 26.86], [-4.16, 6.24, 27.63], [-4.16, 6.21, 29.6], [-2.04, 4.1, 29.99], [-4.16, 10.4, 7.1], [-2.09, 8.32, 7.44], [-2.08, 8.32, 9.42], [-4.16, 8.32, 10.15], [-2.08, 10.4, 10.16], [-4.16, 10.41, 10.88], [-4.16, 10.41, 12.87], [-2.08, 8.33, 13.05], [-4.16, 10.41, 15.59], [-2.08, 8.33, 15.78], [-2.08, 8.33, 17.77], [-4.16, 8.33, 18.5], [-2.08, 10.41, 18.5], [-4.16, 10.41, 19.24], [-4.16, 10.41, 21.23], [-2.08, 8.33, 21.41], [-4.16, 10.41, 23.96], [-2.08, 8.33, 24.14], [-2.09, 8.33, 26.14], [-4.17, 8.31, 26.86], [-2.08, 10.41, 26.82], [-4.16, 10.41, 27.58], [-4.19, 10.49, 29.53], [-1.83, 8.29, 30.1], [0.01, 2.08, 7.1], [-6.25, 4.16, 7.44], [-6.24, 4.16, 9.42], [-4.16, 12.48, 10.15], [-6.24, 6.24, 10.16], [-0.0, 2.08, 10.88], [-0.0, 2.08, 12.87], [-6.24, 4.16, 13.05], [-0.0, 2.08, 15.59], [-6.24, 4.16, 15.78], [-6.24, 4.16, 17.77], [0.0, 0.0, 18.5], [-6.24, 6.24, 18.5], [-0.0, 2.08, 19.24], [-0.0, 2.08, 21.23], [-6.24, 4.16, 21.41], [-0.0, 2.08, 23.96], [-6.24, 4.16, 24.14], [-6.24, 4.17, 26.14], [4.16, 8.32, 26.81], [-6.23, 6.25, 26.86], [-0.01, 2.08, 27.56], [-0.07, 2.11, 29.51], [-6.36, 4.07, 30.09], [0.01, 6.24, 7.1], [2.08, 4.16, 7.44], [-6.24, 8.32, 9.42], [0.0, 4.16, 10.15], [2.08, 6.24, 10.16], [-0.0, 6.24, 10.88], [0.0, 6.24, 12.87], [2.08, 4.16, 13.05], [0.0, 6.24, 15.59], [2.08, 4.16, 15.78], [2.08, 4.16, 17.77], [-0.0, 4.16, 18.5], [2.08, 6.24, 18.5], [0.0, 6.24, 19.24], [0.0, 6.24, 21.23], [2.08, 4.16, 21.41], [0.0, 6.24, 23.96], [2.08, 4.16, 24.14], [-6.24, 8.32, 26.14], [0.0, 4.17, 26.83], [2.09, 6.24, 26.81], [0.0, 6.26, 27.56], [0.04, 6.28, 29.51], [1.95, 4.17, 29.91], [-4.16, 2.08, 7.1], [2.08, 8.32, 7.44], [2.08, 8.32, 9.42], [0.0, 8.32, 10.15], [-2.08, 2.08, 10.16], [-0.0, 10.41, 10.88], [-4.16, 2.08, 12.87], [2.08, 8.33, 13.05], [-4.16, 2.08, 15.59], [2.08, 8.33, 15.78], [2.08, 8.33, 17.77], [-0.0, 8.33, 18.5], [-2.08, 2.08, 18.5], [-4.16, 2.08, 19.24], [-4.16, 2.08, 21.23], [2.08, 8.33, 21.41], [-4.16, 2.08, 23.96], [2.08, 8.33, 24.14], [2.08, 8.33, 26.13], [-0.01, 8.33, 26.82], [-2.09, 2.09, 26.81], [-4.16, 2.1, 27.58], [-4.17, 2.13, 29.52], [2.16, 8.3, 30.03], [-0.11, 4.5, 56.87], [-4.89, 4.28, 56.9], [-1.58, 2.65, 56.9], [-7.41, 5.52, 55.34], [-3.24, 3.45, 55.69], [-4.56, 11.26, 54.29], [-6.08, 8.11, 54.32], [1.96, 8.65, 53.44], [-2.19, 10.73, 53.54], [-0.68, 2.18, 52.56], [-5.8, 4.71, 52.56], [-3.24, 3.44, 51.3], [-7.4, 5.52, 51.3], [-6.6, 7.12, 50.02], [-4.04, 12.24, 50.02], [-0.11, 4.48, 49.19], [1.97, 8.64, 49.19], [-4.84, 4.24, 48.36], [-1.64, 2.64, 48.36], [-7.4, 5.52, 47.08], [-3.24, 3.44, 47.08], [-4.52, 11.28, 45.8], [-6.12, 8.08, 45.8], [1.97, 8.64, 44.97], [-0.11, 4.48, 44.97], [-0.67, 2.16, 44.14], [-5.8, 4.72, 44.14], [-3.24, 3.44, 42.86], [-7.4, 5.52, 42.86], [-6.6, 7.12, 41.58], [-4.04, 12.24, 41.58], [-0.11, 4.48, 40.75], [1.97, 8.64, 40.75], [-4.84, 4.24, 39.92], [-1.64, 2.64, 39.92], [-7.4, 5.52, 38.64], [-3.24, 3.44, 38.64], [-4.52, 11.29, 37.33], [-6.13, 8.08, 37.34], [2.01, 8.67, 36.44], [-0.11, 4.45, 36.37], [-0.75, 2.22, 35.26], [-5.97, 4.78, 35.67], [-3.4, 3.59, 34.64], [-7.35, 5.54, 34.12], [-6.31, 7.12, 32.95], [-4.01, 12.17, 32.89], [2.04, 8.74, 33.48], [-2.19, 10.74, 56.87], [1.35, 6.36, 56.9], [-3.66, 8.89, 56.9], [-1.16, 7.6, 55.34], [-5.32, 9.7, 55.69], [-2.48, 5.02, 54.29], [0.17, 10.19, 54.32], [-4.28, 6.57, 53.44], [-0.11, 4.49, 53.54], [-2.76, 8.42, 52.56], [0.45, 6.79, 52.56], [-5.32, 9.68, 51.3], [-1.16, 7.6, 51.3], [-0.35, 9.2, 50.02], [-1.96, 6.0, 50.02], [-2.19, 10.72, 49.19], [-4.28, 6.56, 49.19], [1.41, 6.32, 48.36], [-3.72, 8.89, 48.36], [-1.16, 7.6, 47.08], [-5.32, 9.68, 47.08], [-2.43, 5.04, 45.8], [0.13, 10.16, 45.8], [-4.27, 6.56, 44.97], [-2.19, 10.73, 44.97], [-2.75, 8.4, 44.14], [0.44, 6.8, 44.14], [-5.32, 9.68, 42.86], [-1.16, 7.6, 42.86], [-0.35, 9.2, 41.58], [-1.96, 6.0, 41.58], [-2.19, 10.72, 40.75], [-4.28, 6.56, 40.75], [1.41, 6.32, 39.92], [-3.72, 8.89, 39.92], [-1.16, 7.6, 38.64], [-5.32, 9.68, 38.64], [-2.41, 5.03, 37.33], [0.15, 10.16, 37.32], [-4.28, 6.56, 36.56], [-2.19, 10.67, 36.5], [-2.62, 8.31, 35.57], [0.51, 6.77, 35.42], [-5.19, 9.59, 34.63], [-1.13, 7.53, 34.13], [-0.28, 9.21, 32.89], [-2.02, 5.92, 32.89], [-4.25, 6.35, 31.77]], "relaxed_positions_A": [[-4.16, 6.24, 7.1], [-2.09, 4.16, 7.44], [-2.08, 4.16, 9.42], [-4.16, 4.16, 10.15], [-2.08, 6.24, 10.16], [-4.16, 6.24, 10.88], [-4.16, 6.24, 12.87], [-2.08, 4.16, 13.05], [-4.16, 6.24, 15.59], [-2.08, 4.16, 15.78], [-2.08, 4.16, 17.77], [-4.16, 4.16, 18.5], [-2.08, 6.24, 18.5], [-4.16, 6.24, 19.24], [-4.16, 6.24, 21.23], [-2.08, 4.16, 21.41], [-4.16, 6.24, 23.96], [-2.08, 4.16, 24.14], [-2.08, 4.17, 26.13], [-4.16, 4.18, 26.86], [-2.1, 6.25, 26.86], [-4.16, 6.24, 27.63], [-4.13, 6.2, 29.63], [-2.0, 4.14, 29.88], [-4.16, 10.4, 7.1], [-2.09, 8.32, 7.44], [-2.08, 8.32, 9.42], [-4.16, 8.32, 10.15], [-2.08, 10.4, 10.16], [-4.16, 10.41, 10.88], [-4.16, 10.41, 12.87], [-2.08, 8.33, 13.05], [-4.16, 10.41, 15.59], [-2.08, 8.33, 15.78], [-2.08, 8.33, 17.77], [-4.16, 8.33, 18.5], [-2.08, 10.41, 18.5], [-4.16, 10.41, 19.24], [-4.16, 10.41, 21.23], [-2.08, 8.33, 21.41], [-4.16, 10.41, 23.96], [-2.08, 8.33, 24.14], [-2.08, 8.33, 26.14], [-4.16, 8.31, 26.87], [-2.08, 10.41, 26.86], [-4.16, 10.39, 27.61], [-4.2, 10.44, 29.58], [-1.83, 8.31, 30.02], [0.01, 2.08, 7.1], [-6.25, 4.16, 7.44], [-6.24, 4.16, 9.42], [-4.16, 12.48, 10.15], [-6.24, 6.24, 10.16], [0.0, 2.08, 10.88], [0.0, 2.08, 12.87], [-6.24, 4.16, 13.05], [0.0, 2.08, 15.59], [-6.24, 4.16, 15.78], [-6.24, 4.16, 17.77], [0.0, 0.0, 18.5], [-6.24, 6.24, 18.5], [0.0, 2.08, 19.24], [0.0, 2.08, 21.23], [-6.24, 4.16, 21.41], [0.0, 2.08, 23.96], [-6.24, 4.16, 24.14], [-6.24, 4.16, 26.13], [4.16, 8.32, 26.87], [-6.23, 6.25, 26.87], [-0.0, 2.08, 27.57], [-0.05, 2.11, 29.53], [-6.41, 4.08, 29.95], [0.01, 6.24, 7.1], [2.08, 4.16, 7.44], [-6.24, 8.32, 9.42], [0.0, 4.16, 10.15], [2.08, 6.24, 10.16], [0.0, 6.24, 10.88], [0.0, 6.24, 12.87], [2.08, 4.16, 13.05], [0.0, 6.24, 15.59], [2.08, 4.16, 15.78], [2.08, 4.16, 17.77], [0.0, 4.16, 18.5], [2.08, 6.24, 18.5], [0.0, 6.24, 19.24], [0.0, 6.24, 21.23], [2.08, 4.16, 21.41], [0.0, 6.24, 23.96], [2.08, 4.16, 24.14], [-6.24, 8.32, 26.13], [0.0, 4.17, 26.84], [2.09, 6.24, 26.84], [0.0, 6.26, 27.56], [0.03, 6.25, 29.53], [1.94, 4.2, 29.84], [-4.16, 2.08, 7.1], [2.08, 8.32, 7.44], [2.08, 8.32, 9.42], [0.0, 8.32, 10.15], [-2.08, 2.08, 10.16], [0.0, 10.41, 10.88], [-4.16, 2.08, 12.87], [2.08, 8.33, 13.05], [-4.16, 2.08, 15.59], [2.08, 8.33, 15.78], [2.08, 8.33, 17.77], [0.0, 8.33, 18.5], [-2.08, 2.08, 18.5], [-4.16, 2.08, 19.24], [-4.16, 2.08, 21.23], [2.08, 8.33, 21.41], [-4.16, 2.08, 23.96], [2.08, 8.33, 24.14], [2.08, 8.33, 26.13], [-0.0, 8.34, 26.85], [-2.09, 2.09, 26.84], [-4.16, 2.1, 27.6], [-4.15, 2.1, 29.57], [2.14, 8.34, 29.84], [-0.1, 4.49, 56.78], [-4.88, 4.27, 56.81], [-1.57, 2.64, 56.81], [-7.4, 5.51, 55.25], [-3.23, 3.44, 55.6], [-4.55, 11.25, 54.2], [-6.07, 8.1, 54.23], [1.97, 8.64, 53.34], [-2.18, 10.72, 53.45], [-0.67, 2.17, 52.47], [-5.79, 4.7, 52.47], [-3.23, 3.43, 51.21], [-7.39, 5.51, 51.21], [-6.59, 7.11, 49.93], [-4.03, 12.24, 49.93], [-0.1, 4.47, 49.1], [1.98, 8.64, 49.1], [-4.83, 4.23, 48.27], [-1.63, 2.63, 48.27], [-7.39, 5.51, 46.99], [-3.23, 3.43, 46.99], [-4.5, 11.27, 45.71], [-6.11, 8.07, 45.71], [1.98, 8.63, 44.88], [-0.1, 4.47, 44.88], [-0.66, 2.15, 44.05], [-5.79, 4.72, 44.05], [-3.23, 3.43, 42.77], [-7.39, 5.51, 42.77], [-6.59, 7.11, 41.48], [-4.03, 12.24, 41.49], [-0.1, 4.47, 40.66], [1.98, 8.64, 40.66], [-4.83, 4.23, 39.83], [-1.63, 2.63, 39.83], [-7.39, 5.51, 38.55], [-3.23, 3.43, 38.55], [-4.51, 11.28, 37.27], [-6.11, 8.07, 37.27], [2.02, 8.66, 36.27], [-0.1, 4.45, 36.35], [-0.72, 2.22, 35.33], [-5.94, 4.75, 35.65], [-3.39, 3.56, 34.44], [-7.35, 5.55, 34.12], [-6.31, 7.13, 32.99], [-4.0, 12.19, 32.89], [2.02, 8.68, 33.23], [-2.18, 10.74, 56.78], [1.36, 6.35, 56.81], [-3.65, 8.88, 56.81], [-1.15, 7.6, 55.25], [-5.31, 9.69, 55.6], [-2.47, 5.01, 54.2], [0.18, 10.18, 54.23], [-4.27, 6.56, 53.34], [-0.1, 4.48, 53.45], [-2.75, 8.42, 52.47], [0.46, 6.78, 52.47], [-5.31, 9.67, 51.21], [-1.15, 7.6, 51.21], [-0.34, 9.19, 49.93], [-1.94, 5.99, 49.93], [-2.18, 10.72, 49.1], [-4.26, 6.56, 49.1], [1.42, 6.32, 48.27], [-3.71, 8.88, 48.27], [-1.15, 7.59, 46.99], [-5.31, 9.68, 46.99], [-2.42, 5.03, 45.71], [0.14, 10.15, 45.71], [-4.26, 6.55, 44.88], [-2.18, 10.72, 44.88], [-2.74, 8.4, 44.05], [0.45, 6.8, 44.05], [-5.31, 9.67, 42.77], [-1.15, 7.6, 42.77], [-0.34, 9.19, 41.48], [-1.94, 5.99, 41.49], [-2.18, 10.72, 40.66], [-4.26, 6.56, 40.66], [1.42, 6.32, 39.83], [-3.71, 8.88, 39.83], [-1.15, 7.59, 38.55], [-5.31, 9.68, 38.55], [-2.42, 5.03, 37.27], [0.16, 10.15, 37.26], [-4.28, 6.54, 36.42], [-2.18, 10.68, 36.42], [-2.63, 8.33, 35.61], [0.5, 6.76, 35.49], [-5.18, 9.61, 34.46], [-1.13, 7.51, 34.16], [-0.32, 9.19, 32.92], [-2.04, 5.94, 32.94], [-4.3, 6.34, 31.71]], "largest_force_eV_per_A": 0.036}, "notes_on_the_results": {"warnings": ["Ag₂BaGeS₄'s bare levels, and so the dipole, are those of its partly filled plane, and may be far from a real surface's. So may the line-up, where the crystals hardly bond.", "In r²SCAN's narrower gaps the two crystals' bands overlap, so charge that passes between them may make the offsets too small."]}, "run_times": ["structure search with the learned potential PET-MAD and D3 (216 atoms): 598 s on 16 vCPUs (AMD EPYC).", "r²SCAN+rVV10 potentials and edges of a bulk crystal in our DFT code, 2 runs (8 atoms): 4 to 5 s each on 16 vCPUs (AMD EPYC).", "HSE06 band edges of a bulk crystal in our DFT code, 2 runs (8 atoms): 12 to 23 s each on 16 vCPUs (AMD EPYC).", "r²SCAN+rVV10 relaxation of a slab in our DFT code, 3 runs (96 to 216 atoms): 162 to 1,418 s each on 16 vCPUs (Intel Xeon).", "r²SCAN+rVV10 single point of a slab in our DFT code, 3 runs (96 to 216 atoms): 52 to 486 s each on 16 vCPUs (Intel Xeon)."]}